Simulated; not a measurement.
{"property": "ideal shear strength", "host": "AlSb", "host_structure": "zinc-blende", "load": "shear on (1 1 1) along [-1 -1 2]", "series": ["Ideal strengths of zinc-blende AlSb", "The ideal strength of zinc-blende crystals in shear on (1 1 1) along [-1 -1 2]"], "definition": "The crystal's (1 1 1) planes, whose normal is z, are sheared evenly towards [-1 -1 2], which is x, with its atoms and the other five stresses relaxed. The ideal strength is the first peak of the true stress against the engineering strain, along a path that keeps the cell's periodicity and the symmetry that the load leaves. It is an upper bound for a crystal with no defects, and real ones usually fail far below it.", "method": "r²SCAN, PBEsol and RPBE each relaxed the crystal and followed its own path, in VASP 6.6.1 (a patched build), in a cell of 2 atoms with 4,096 k-points and Gaussian smearing of 0.1 eV. All values are from plane waves to 600 eV and the PAW datasets Al and Sb_d_GW. Stresses were corrected for the basis's Pulay stress. An optimiser of ours relaxed whatever the load's symmetry leaves free, until what was left should change the stress by about 1% or 0.02 GPa, though a point, even the peak, can be some 6% high where the crystal is about to give way. The highest point was then nudged, within that symmetry, and relaxed again more tightly. A fall of under 2% or 0.03 GPa isn't counted as a peak. The peak is the highest calculated point, so its strain can be off by half a step, and its stress can be about 2% low. HSE06 is a single point at r²SCAN's peak, on 125 k-points. Its stress is the slope of its energy along that path, with r²SCAN's change to the finer mesh added, so it only estimates its own peak. The runs had no spin, and at the highest stress a start from parallel moments found no lower state. r²SCAN's path was tested near its highest stress, and further back if it was unstable there. The test took the phonons by finite displacements (Phonopy), at the 16 wavevectors of a supercell of 32 atoms with 32 k-points, and long waves in every direction from the elastic constants under that stress. It misses instabilities at other wavevectors, and any that has healed by that strain. Wavevectors are in the conventional cell's reciprocal vectors. Gaps are those on the k-mesh. There is no spin–orbit coupling, zero-point motion or temperature.", "known_errors": "On the cases calculated so far, the main method missed its check against published measurements, most of them taken from abstracts or at second hand: a crystal's lowest limit in shear differed from the stress at an indenter's first pop-in by 38% (1.9 GPa) at the median of 22 crystals, and was the higher in 12, and the order was right in 83% of the pairs whose measurements differ by over 30%. In a sample of cases, a finer k-mesh with less smearing moved most peaks by under 1%, but several metals' by up to 7%. Where a curve pauses, the mesh can also decide whether that pause counts as the first peak, and so change the value severalfold. Single points in a second code, our DFT code, on the same structures gave most peak stresses within 2%, and all over 1 GPa within 6%. Where PBEsol's peak was estimated in the same way as HSE06's, as a test, it missed that functional's own by 1% at the median, but by over 10% in a few cases.", "peak_stress_GPa": {"r2SCAN": 7.99, "PBEsol": 6.29, "RPBE": 6.47, "HSE06": 8.06}, "agreement": "The methods span 1.77 GPa, or 25% of their mean size.", "strain_at_the_peak_percent": {"r2SCAN": 28.0, "PBEsol": 25.8, "RPBE": 28.0}, "how_the_path_ends": {"r2SCAN, PBEsol and RPBE": "The stress passes through a smooth peak."}, "earlier_instability": "In r²SCAN no tested phonon or long wave is clearly unstable at a strain of 28.0%, where the stress is 100% of its highest.", "peak_stress_over_modulus_under_this_load_r2SCAN": 0.297, "unstrained_crystal": {"space_group": "F-43m (216)", "conventional_cell_to_which_the_indices_refer": {"r2SCAN": {"a_ang": 6.176}, "PBEsol": {"a_ang": 6.158}, "RPBE": {"a_ang": 6.276}}, "modulus_under_this_load_from_the_elastic_constants_r2SCAN_GPa": 26.9, "the_same_from_a_parabola_through_the_path's_first_three_points_r2SCAN_GPa": 26.7, "structure_r2SCAN": {"cell_ang": [[1.261, -2.183, 3.566], [1.261, 2.183, 3.566], [-2.521, 0.0, 3.566]], "atoms_ang": ["Al 0.000 0.000 0.000", "Sb 0.000 0.000 2.674"]}}, "path_r2SCAN": {"columns": ["strain_percent", "stress_GPa", "energy_meV_per_atom", "volume_change_percent", "strain_along_z_percent", "the_Al–Sb_bond_that_stretches_most_ang", "gap_eV"], "rows": ["0.0 | 0.0 | 0.0 | 0.0 | 0.0 | 2.674 | 1.5", "1.4 | 0.38 | 0.5 | 0.0 | 0.0 | 2.674 | 1.43", "3.5 | 0.99 | 3.1 | 0.0 | 0.0 | 2.675 | 1.33", "7.0 | 2.06 | 12.8 | -0.1 | 0.1 | 2.679 | 1.14", "10.5 | 3.21 | 29.7 | -0.2 | 0.3 | 2.687 | 0.87", "14.0 | 4.39 | 53.9 | -0.3 | 0.6 | 2.698 | 0.52", "17.5 | 5.58 | 86.0 | -0.5 | 1.0 | 2.714 | 0.14", "21.0 | 6.67 | 125.6 | -0.6 | 1.5 | 2.735 | 0.0", "24.5 | 7.45 | 171.7 | -0.7 | 2.0 | 2.763 | 0.0", "28.0 | 7.99 | 222.4 | -0.9 | 2.5 | 2.795 | 0.0", "31.5 | 7.74 | 273.9 | -1.4 | 2.6 | 2.832 | 0.0"]}, "tests_of_stability_r2SCAN": {"columns": ["strain_percent", "lowest_phonon", "stiffness_of_the_softest_long_wave_GPa"], "rows": ["28.0 | 0.83 THz at q = (0.5, 0.5, 0) | 1.4"]}, "path_PBEsol_strain_percent_and_stress_GPa": "0.0 0.0; 1.4 0.34; 3.5 0.88; 7.0 1.83; 10.5 2.85; 14.0 3.9; 17.5 4.9; 21.0 5.67; 24.5 6.22; 25.8 6.29; 28.0 6.15; 31.5 5.19", "path_RPBE_strain_percent_and_stress_GPa": "0.0 0.0; 1.4 0.35; 3.5 0.88; 7.0 1.83; 10.5 2.83; 14.0 3.85; 17.5 4.83; 21.0 5.65; 24.5 6.24; 26.2 6.44; 28.0 6.47; 29.8 6.41; 31.5 6.06", "at_the_highest_stress_r2SCAN": {"space_group": "Cm (8)", "stresses_xx_yy_zz_yz_xz_xy_GPa_tension_positive": [0.0, 0.0, 0.0, 0.0, 7.99, 0.0], "bonds_in_the_cell_with_their_lengths_unstrained_and_here_ang": ["1 Al–Sb: 2.67 to 2.80", "2 Al–Sb: 2.67 to 2.71", "1 Al–Sb: 2.67 to 2.61"], "structure": {"cell_ang": [[2.243, -2.137, 3.654], [2.243, 2.137, 3.654], [-1.491, 0.0, 3.654]], "atoms_ang": ["Al -0.083 0.000 0.050", "Sb 0.832 0.000 2.691"]}}, "gaps_there_on_HSE06's_mesh_eV": {"HSE06": 0.0, "r2SCAN": 0.0}, "run_times": ["r²SCAN relaxation of the crystal, in VASP (2 atoms): 251 s on 16 vCPUs (AMD EPYC).", "r²SCAN relaxations along the path, in VASP, 3 runs (2 atoms): 738 to 1,583 s each on 16 vCPUs (AMD EPYC, Intel Xeon).", "r²SCAN single point at the peak, and a trial of moments, in VASP (2 atoms): 835 s on 16 vCPUs (AMD EPYC).", "HSE06 single point at the peak, in VASP (2 atoms): 909 s on 32 vCPUs (AMD EPYC).", "r²SCAN single point at the peak, in VASP (2 atoms): 21 s on 16 vCPUs (AMD EPYC).", "r²SCAN phonons and stiffness of the unstrained crystal, in VASP (32 atoms): 3,959 s on 32 vCPUs (Intel Xeon).", "r²SCAN phonons and stiffness of the strained crystal, in VASP (32 atoms): 13,145 s on 32 vCPUs (AMD EPYC).", "PBEsol relaxation of the crystal, in VASP (2 atoms): 19 s on 16 vCPUs (AMD EPYC).", "PBEsol relaxations along the path, in VASP, 2 runs (2 atoms): 151 to 1,227 s each on 16 vCPUs (AMD EPYC, Intel Xeon).", "RPBE relaxation of the crystal, in VASP (2 atoms): 33 s on 16 vCPUs (Intel Xeon).", "RPBE relaxations along the path, in VASP, 2 runs (2 atoms): 358 to 1,279 s each on 16 vCPUs (AMD EPYC, Intel Xeon)."]}